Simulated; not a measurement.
{"subject": "a clean grain boundary", "material": "NiAl (CsCl type)", "boundary": "Σ33 (714)[11-2] symmetric tilt boundary", "method": "Plane-wave PAW DFT in our DFT code, at 0 K, without vibrations or spin–orbit coupling. The cell is a periodic bicrystal of 132 atoms, with two equivalent boundaries about 12 Å apart. r²SCAN relaxed its atoms (to 0.01 eV/Å, from a shaken start in place of the program's test for saddles) and its third vector, with the other two held at r²SCAN's bulk lattice. The boundary's energy is the bicrystal's excess over the perfect crystal, on the same k-points in the plane. The work of separation is the energy to part one boundary into two faces in the same repeat, so it has no plastic work and no larger reconstruction. The faces are as the cut leaves them, and may keep part of the boundary. r²SCAN relaxed the faces on a coarser mesh, and their energy is on the bicrystal's. The values in PBEsol and RPBE are single points on r²SCAN's structures, scaled evenly to each method's own bulk volume. The bicrystal's mesh has 48 k-points, a Gaussian smearing of 0.15 eV is extrapolated to none, and the smooth cutoff's middle is 480 eV in r²SCAN, 450 eV in PBEsol and 450 eV in RPBE. The search for lower electronic states was on for these energies.", "search": "Potentials only proposed the structures. 5,712 trials, many with annealing, varied the grains' slide and the boundary's number of atoms, in one coincidence cell alone, at the crystal's own composition. Most ran on the learned potential NEP89, and the learned potential PET-MAD ranked the best. The first two searches, which were independent, ended on the same energy. r²SCAN relaxed 3 candidates, and this is the lowest that ended soundly, or the simplest within 0.003 J/m² plus 0.7% of it. The cut is the weakest that the potential found among 108 flat and wavy ones.", "lab_check": "Our energies of conducting compounds' boundaries have no lab check, as we found no usable measurement.", "our_tests": "These are of samples from all our crystals. Of 62 boundaries searched again, about three times as long and from other seeds, 4 fell by 3 to 5% in energy and no other by over 1%. In 30, grains 1.7 times as thick changed the energy by 1.3% on average (at most 6.5%), and the excess volume by 0.03 Å (10% of its mean). Relaxing 13 again, with no symmetry and the program's own tolerances and test for saddles, left 12 within 0.5%, while one grain of the other transformed. On six, VASP's r²SCAN was within 3% of our DFT code's in the work of separation, and in the energy within 4%, or 0.003 J/m² for a twin of 0.02.", "doubts": ["Its work of separation is an upper bound, as a larger repeat or a further search may find a weaker cut."], "geometry": {"relation": "The upper grain is the lower one turned by 180° about the boundary's normal.", "disorientation_deg": 33.6, "lower_grain's_directions": {"x": "[11-2]", "y": "[-131]"}, "r²SCAN_lattice_constants_A": [2.864, 2.864, 2.864], "in_series": ["symmetric tilt about [11-2], at 117.0° (the tilt angle, which is 0° on (1-10))"]}, "boundary_energy_J_m2": {"r²SCAN": 1.336, "PBEsol": 1.261, "RPBE": 1.097}, "work_of_separation_J_m2": {"r²SCAN": 3.04, "PBEsol": 3.18, "RPBE": 2.47}, "agreement": "The methods agree on the sign of the boundary's energy, and span 18% of r²SCAN's value. The methods agree on the sign of the work of separation, and span 23% of r²SCAN's value.", "r²SCAN_form": {"about": "A bond joins unlike atoms within 3.1 Å, so any between like atoms go uncounted. An atom is disturbed if its nearest shells, of twelve or more atoms, lie, as a root mean square, over a tenth of the shortest bond from their places in either grain. A hole's radius is the distance from its middle to the nearest nucleus. Counts are for one boundary.", "excess_volume_A3_per_A2": 0.35, "repeat_in_coincidence_cells": 1, "repeat's_area_A2": 66.6, "the_boundary's_plane_is": "no mirror or glide plane", "disturbed_atoms_per_nm2": 45.0, "net_bonds_missing_per_nm2": 12.0, "bonds_cut_in_separation_per_nm2": 30.0, "shortest_distances_A": {"bicrystal": {"Al–Al": 2.52, "Al–Ni": 2.29, "Ni–Ni": 2.33}, "bulk": {"Al–Al": 2.86, "Al–Ni": 2.48, "Ni–Ni": 2.86}}, "roomiest_hole's_radius_A": {"bicrystal": 2.08, "bulk": 1.6}}, "r²SCAN_sites": {"about": "The 12 most disturbed of the boundary's unlike sites, and then the bulk's.", "columns": ["element", "height_over_the_boundary_A", "in_each_repeat", "bonds", "shortest_bond_A", "mean_bond_A", "voronoi_volume_A3"], "rows": [["Al", 0.01, 1, 6, 2.32, 2.41, 11.8], ["Ni", -0.01, 1, 6, 2.29, 2.37, 11.2], ["Al", -0.01, 1, 7, 2.45, 2.53, 12.9], ["Al", 0.08, 1, 10, 2.51, 2.7, 14.1], ["Al", -1.23, 1, 6, 2.37, 2.49, 12.6], ["Ni", 0.0, 1, 7, 2.45, 2.5, 12.5], ["Ni", -1.16, 1, 6, 2.39, 2.48, 12.1], ["Ni", 0.03, 1, 9, 2.51, 2.63, 13.4], ["Al", 0.0, 1, 9, 2.45, 2.61, 13.2], ["Ni", 0.33, 1, 8, 2.51, 2.62, 14.4], ["Al", 1.28, 1, 6, 2.35, 2.47, 12.3], ["Ni", 1.17, 1, 6, 2.37, 2.5, 12.2], ["Ni", "bulk", null, 8, 2.48, 2.48, 11.7], ["Al", "bulk", null, 8, 2.48, 2.48, 11.7]]}, "r²SCAN_other_forms": [{"repeat_in_coincidence_cells": 1, "boundary_energy_J_m2": 1.338, "excess_volume_A3_per_A2": 0.39}, {"repeat_in_coincidence_cells": 1, "boundary_energy_J_m2": 1.341, "excess_volume_A3_per_A2": 0.35}], "r²SCAN_structure": {"about": "The relaxed bicrystal, in Cartesian Å. One boundary lies at z = 11.98, and the other at about 0.", "cell": [[7.015, 0.0, 0.0], [0.0, 9.498, 0.0], [0.0, 0.0, 23.957]], "atoms": ["Ni 1.09 3.47 0.00", "Al 0.01 5.73 0.01", "Ni 2.49 6.06 0.03", "Al 3.60 3.81 0.08", "Ni 3.67 8.54 0.33", "Ni 4.76 1.69 1.17", "Al 4.73 6.46 1.28", "Ni 5.78 4.22 1.38", "Al 5.85 9.00 1.47", "Al 0.06 2.20 1.88", "Ni 0.06 6.94 1.99", "Ni 1.26 0.00 2.07", "Al 1.23 4.71 2.10", "Ni 2.46 2.56 2.21", "Al 2.43 7.31 2.35", "Ni 3.52 5.06 2.73", "Al 3.55 0.39 2.74", "Al 4.70 2.99 3.20", "Ni 4.75 7.77 3.29", "Al 5.88 5.53 3.56", "Ni 5.86 0.86 3.58", "Al 0.08 8.22 3.95", "Ni 0.02 3.42 3.96", "Ni 1.24 6.01 4.19", "Al 1.25 1.28 4.19", "Ni 2.43 8.61 4.48", "Al 2.39 3.83 4.52", "Al 3.56 6.43 4.91", "Ni 3.56 1.69 4.95", "Al 4.72 9.05 5.35", "Ni 4.71 4.28 5.36", "Ni 5.87 6.87 5.68", "Al 5.88 2.12 5.69", "Al 0.06 4.72 6.00", "Ni 0.06 9.46 6.00", "Al 1.24 7.31 6.31", "Ni 1.26 2.55 6.32", "Ni 2.41 5.15 6.64", "Al 2.40 0.37 6.65", "Ni 3.56 7.73 7.08", "Al 3.57 3.01 7.09", "Al 4.72 5.60 7.48", "Ni 4.69 0.82 7.53", "Al 5.88 8.15 7.80", "Ni 5.89 3.43 7.80", "Ni 0.08 6.01 8.03", "Al 0.05 1.22 8.05", "Al 1.25 3.89 8.44", "Ni 1.25 8.59 8.45", "Ni 2.37 1.66 8.71", "Al 2.41 6.42 8.80", "Al 3.58 9.05 9.26", "Ni 3.59 4.35 9.28", "Al 4.71 2.14 9.63", "Ni 4.65 6.89 9.78", "Ni 5.93 9.46 9.86", "Al 5.88 4.74 9.88", "Ni 0.07 2.49 10.02", "Al 0.05 7.22 10.12", "Al 1.34 0.43 10.60", "Ni 1.34 5.17 10.63", "Al 2.41 2.91 10.75", "Ni 2.34 7.71 10.82", "Al 5.89 1.29 11.97", "Ni 7.01 8.58 11.97", "Al 4.58 8.24 11.97", "Ni 5.92 6.03 11.98", "Al 7.01 3.77 11.99", "Ni 4.53 3.44 12.01", "Al 3.41 5.69 12.06", "Ni 3.34 0.96 12.31", "Ni 2.25 7.81 13.14", "Al 2.29 3.04 13.26", "Ni 1.24 5.28 13.36", "Al 1.16 0.50 13.45", "Al 6.96 7.29 13.86", "Ni 6.95 2.55 13.97", "Ni 5.76 9.50 14.05", "Al 5.79 4.79 14.08", "Ni 4.55 6.94 14.19", "Al 4.59 2.19 14.33", "Ni 3.49 4.44 14.71", "Al 3.46 9.11 14.72", "Al 2.31 6.51 15.18", "Ni 2.26 1.72 15.27", "Al 1.14 3.96 15.54", "Ni 1.15 8.64 15.56", "Al 6.94 1.28 15.93", "Ni 6.99 6.08 15.94", "Ni 5.77 3.49 16.17", "Al 5.76 8.22 16.17", "Ni 4.58 0.89 16.46", "Al 4.62 5.67 16.50", "Al 3.46 3.07 16.88", "Ni 3.45 7.81 16.93", "Al 2.29 0.44 17.33", "Ni 2.30 5.22 17.34", "Ni 1.14 2.63 17.66", "Al 1.13 7.38 17.67", "Al 6.96 4.78 17.98", "Ni 6.96 0.03 17.98", "Al 5.77 2.18 18.29", "Ni 5.75 6.94 18.30", "Ni 4.60 4.35 18.62", "Al 4.61 9.13 18.63", "Ni 3.46 1.76 19.06", "Al 3.44 6.49 19.07", "Al 2.29 3.90 19.45", "Ni 2.32 8.67 19.50", "Al 1.14 1.35 19.77", "Ni 1.12 6.07 19.78", "Ni 6.93 3.49 20.01", "Al 6.97 8.27 20.02", "Al 5.77 5.61 20.42", "Ni 5.76 0.91 20.43", "Ni 4.65 7.84 20.69", "Al 4.61 3.07 20.78", "Al 3.44 0.45 21.24", "Ni 3.43 5.15 21.26", "Al 2.30 7.35 21.61", "Ni 2.37 2.60 21.75", "Ni 1.09 0.03 21.84", "Al 1.13 4.76 21.86", "Ni 6.94 7.01 22.00", "Al 6.97 2.28 22.10", "Al 5.68 9.06 22.58", "Ni 5.68 4.32 22.60", "Al 4.61 6.59 22.73", "Ni 4.67 1.79 22.80", "Al 1.12 8.21 23.95", "Ni 0.01 0.91 23.95", "Al 2.43 1.26 23.95"]}, "run_times": ["search for the boundary's low forms, on the learned potential NEP89 (in LAMMPS) and the learned potential PET-MAD, 4 runs: 1,333 to 1,833 s each on 16 vCPUs (Intel Xeon).", "r²SCAN relaxation of the bulk, in our DFT code (2 atoms): 13 s on 16 vCPUs (AMD EPYC).", "r²SCAN relaxation of one form of the boundary, with single points of it and of the perfect crystal, in our DFT code, 3 runs (132 to 136 atoms): 228 to 323 s each on 32 vCPUs (AMD EPYC).", "r²SCAN single points of the bicrystal and the perfect crystal, in our DFT code, 3 runs (132 to 136 atoms): 673 to 1,160 s each on 32 vCPUs (AMD EPYC, Intel Xeon).", "search for the weakest cut, on the learned potential PET-MAD (132 atoms): 115 s on 16 vCPUs (AMD EPYC).", "r²SCAN relaxation and single point of the cleaved cell, in our DFT code (132 atoms): 804 s on 32 vCPUs (AMD EPYC).", "PBEsol relaxation of the bulk, in our DFT code (2 atoms): 12 s on 16 vCPUs (AMD EPYC).", "PBEsol single points of the bicrystal and the perfect crystal, in our DFT code (132 atoms): 352 s on 32 vCPUs (AMD EPYC).", "PBEsol single point of the cleaved cell, in our DFT code (132 atoms): 410 s on 32 vCPUs (AMD EPYC).", "RPBE relaxation of the bulk, in our DFT code (2 atoms): 17 s on 16 vCPUs (AMD EPYC).", "RPBE single points of the bicrystal and the perfect crystal, in our DFT code (132 atoms): 197 s on 32 vCPUs (AMD EPYC).", "RPBE single point of the cleaved cell, in our DFT code (132 atoms): 268 s on 32 vCPUs (AMD EPYC)."]}